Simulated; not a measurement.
{"material": "Pm-3m PrMg(100) on P6₃/mmc MoSe₂(0001)", "family": "metals on semiconductors and insulators", "design": {"substrate": "MoSe2", "film": "PrMg", "fit": 1}, "method": "One abrupt interface between two stoichiometric slabs in vacuum, at 0 K, with the film strained to the substrate. Indices are on the axes of each space group's standard setting. Each crystal was relaxed beforehand in r²SCAN+rVV10 in VASP. The learned potential PET-MAD ranked its faces and endings, and with D3 chose the arrangement, and but for magnetic metals and some other magnets set the film's thinning and inner displacements and each slab's far face, which DFT holds as they are. r²SCAN+rVV10 in our DFT code (PAW, 480 eV, dipole correction) relaxed up to 6 Å on each side of the interface, and the same atoms of each slab alone, for up to three pairs of endings. The values are those of the pair with the highest work of separation less the cost of its two cuts, which is the potential's less what the bare slabs gain in DFT. Band edges are those of the unstrained bulk crystals in HSE06, plus any spin–orbit shift from r²SCAN in VASP, lined up by the atoms' potentials in each slab's middle, and followed to the interface along any field there.", "check_against_measurements": {"summary": "The barriers were compared with published measurements on 249 pairs, whatever face was measured and with a pair's two barriers related by its measured gap, and were 0.45 eV off for electrons and 0.53 for holes (root mean square), with the largest misses on wide gaps. Their differences between two substrates under one metal beat predicting none, though for electrons only narrowly without the gaps of over 5 eV, but those between two metals on one substrate didn't: they were 0.44 eV off against 0.38, though 70% of those measured at 0.2 eV or more had the right sign. The works were compared with those of 62 pairs, mostly from liquid drops on ceramics or glass and then raised by 28% (the median by which the solid metals' calculated surface energies exceed their liquids' measured surface tensions), and were 0.76 J/m² too high on average, most of all on nitrides, SiC and diamond, and their differences were worse than predicting none (1.04 against 0.54 J/m²). The dipole is unchecked. Where two metals' barriers were calculated to differ by 0.65 eV or more, the measured difference was typically a third of that, so a ranking of metals is the calculation's, and may not hold in real contacts. The 25 electron barriers that were calculated at 0.6 eV or less, with 1.5 eV or more for holes, were 0.5 eV too low on average. About a fifth of the library was added after this comparison: most of its magnets, ordered alloys and semimetals, every crystal of over 24 atoms, and those with Pr, Nd or a noble gas. Eleven electron barriers with those metals, seven of them Cr's, were then 0.77 eV off, or 0.43 without Cr on BN, which was 2.2 eV too low. Three more were stopped unfinished.", "properties": {"electron barrier": {"bar": "missed, with an error in a change of substrate of 0.63 eV, against a bar of 0.40 and 1.31 for predicting no change", "least_change_taken_as_resolved": "0.65 eV"}, "hole barrier": {"bar": "missed, with an error in a change of substrate of 0.80 eV, against a bar of 0.40 and 1.71 for predicting no change", "least_change_taken_as_resolved": "0.8 eV"}}, "failed": {"a barrier's change between two metals on one substrate": "an error of 0.44 eV, against a bar of 0.40 and 0.38 for predicting no change", "work of separation": "an error in a change of 1.04 J/m², against a bar of 0.45 and 0.54 for predicting no change"}}, "known_limit": "Against measurements of liquid metals on crystals with a gap, this method's works of separation did worse than predicting no change. They are those of ideal, clean faces, and can be many times the measured ones, above all on diamond, SiC and nitrides.", "warnings": ["The 4f electrons of Pr are held in the core, as for a trivalent atom, by pslibrary's PAW files with an added f projector that was set by agreement with VASP.", "Nothing tests how far the two crystals would react in time, or whether this interface could be grown. Other faces, endings or oxygen contents can give very different values."], "substrate": {"formula": "MoSe2", "space_group": "P6_3/mmc", "lattice_lengths_A": [3.31, 3.31, 13.126], "face": "(0001)", "cells_in_the_ending": 1, "outer_planes_before_relaxing": "Se, Mo at 1.7 Å", "on_the_relaxed_bare_face": "each element's outermost atom lies at a depth of 0.0 Å for Se and 1.7 Å for Mo", "hse06_gap_eV": 1.4, "r2scan_rvv10_gap_without_spin_orbit_coupling_eV": 1.0, "spin_orbit_coupling_included": true, "bare_ionisation_energy_eV": 5.4, "bare_electron_affinity_eV": 4.0}, "film": {"formula": "PrMg", "space_group": "Pm-3m", "lattice_lengths_A": [3.909, 3.909, 3.909], "face": "(100)", "cells_in_the_ending": 1, "outer_planes_before_relaxing": "Pr, Mg at 2.0 Å", "on_the_relaxed_bare_face": "each element's outermost atom lies at a depth of 0.0 Å for Pr and 1.8 Å for Mg", "note": "The lattice lengths are the unstrained crystal's, and the bare levels the strained film's.", "bare_work_function_eV": 2.59}, "fit": "3 cells of PrMg(100) on 5 of MoSe₂(0001), with [011] along [1-100], in 47.4 Å² and 78 atoms; the film is strained by +3.7% and −0.2% in the plane and −3.1% along its normal", "values": {"electron_barrier_eV": 0.39, "hole_barrier_eV": 1.01, "work_of_separation_J_per_m2": 1.32, "shortest_distance_across_A": 2.95, "interface_dipole_eV": -1.79}, "standard_errors": {}, "definitions": {"electron_barrier_eV": "The substrate's conduction edge less the Fermi level.", "hole_barrier_eV": "The Fermi level less the substrate's valence edge.", "work_of_separation_J_per_m2": "The energy to part the interface into two relaxed slabs, with the film still strained.", "shortest_distance_across_A": "The shortest distance between an atom of the substrate and one of the film.", "interface_dipole_eV": "How far joining raises the film's levels against the substrate's, from where a common vacuum level puts them."}, "search": ["the learned potential PET-MAD, with D3's dispersion, relaxed 32 placings of 2 pairs of endings, and has a work of separation of 1.40 J/m² for this one", "MoSe₂ ends, before relaxing and in one cell of its face, in Se, Mo at 1.7 Å", "PrMg ends, before relaxing and in one cell of its face, in Pr, Mg at 2.0 Å", "the potential has no spin, and was given La in place of Pr"], "other_endings": ["in the same DFT with PrMg ending in Mg, Pr at 2.0 Å, which ranks 0.76 J/m² behind: electron barrier 0.41 eV, hole barrier 0.99 eV, dipole −0.85 eV and work of separation 0.57 J/m², with a bare work function of 3.56 eV for PrMg and Mg–Se nearest across (its joined cell's furthest atom, of Mg, moved 0.34 Å)"], "bonding": "shortest distance across 2.95 Å (Pr–Se, the film's atom first); contacts within 1.17 times their covalent radii and 0.7 Å of both atoms' shortest: Pr–Se 19.0 per nm² at 2.95–3.47 Å", "structure": {"cell_A": [[0.0, 5.733, 0.0], [-8.275, -2.867, 0.0], [0.0, 0.0, 50.4]], "symbols": "Se Mo Se Se Mo Se Se Mo Se Se Mo Se Se Mo Se Se Mo Se Se Mo Se Se Mo Se Se Mo Se Se Mo Se Se Mo Se Se Mo Se Se Mo Se Se Mo Se Se Mo Se Se Mo Se Se Mo Se Se Mo Se Se Mo Se Se Mo Se Mg Pr Mg Pr Mg Pr Mg Pr Mg Pr Mg Pr Mg Pr Mg Pr Mg Pr", "substrate_atoms": 60, "positions_from_the_learned_potential_A": [[-4.96, 0.96, 7.55], [-6.62, 1.91, 9.2], [-4.96, 0.95, 10.85], [-6.62, 1.91, 14.14], [-4.96, 0.96, 15.79], [-6.62, 1.91, 17.45], [-4.96, 0.96, 20.7], [-6.62, 1.91, 22.36], [-4.96, 0.96, 24.02], [-6.6, 1.91, 27.19], [-4.97, 0.95, 28.89], [-6.68, 1.95, 30.52], [-1.65, 0.96, 7.55], [-3.31, 1.91, 9.2], [-1.65, 0.95, 10.85], [-3.31, 1.91, 14.14], [-1.66, 0.96, 15.79], [-3.31, 1.91, 17.45], [-1.66, 0.96, 20.7], [-3.31, 1.91, 22.36], [-1.66, 0.96, 24.02], [-3.33, 1.92, 27.21], [-1.66, 0.96, 28.84], [-3.3, 1.86, 30.56], [-3.31, 3.82, 7.55], [-4.96, -0.96, 9.2], [-3.31, 3.82, 10.85], [-4.96, -0.96, 14.14], [-3.31, 3.82, 15.79], [-4.96, -0.96, 17.45], [-3.31, 3.82, 20.7], [-4.96, -0.96, 22.36], [-3.31, 3.82, 24.02], [-4.94, -0.95, 27.22], [-3.29, 3.81, 28.89], [-4.96, -1.01, 30.56], [-6.62, -1.91, 7.55], [-8.27, -0.96, 9.2], [-6.62, -1.91, 10.85], [0.0, 1.91, 14.14], [-6.62, -1.91, 15.79], [0.0, 1.91, 17.45], [-6.62, -1.91, 20.7], [0.0, 1.91, 22.36], [-6.62, -1.91, 24.02], [-8.27, -0.96, 27.17], [-6.62, -1.9, 28.84], [-0.0, 1.96, 30.46], [-8.27, 0.96, 7.55], [-1.65, 4.78, 9.2], [-8.27, 0.95, 10.85], [-1.66, 4.78, 14.14], [0.0, 3.82, 15.79], [-1.66, 4.78, 17.45], [0.0, 3.82, 20.7], [-1.66, 4.78, 22.36], [0.0, 3.82, 24.02], [-1.67, 4.78, 27.19], [-8.27, 0.96, 28.82], [-1.59, 4.82, 30.52], [-5.48, 3.56, 42.85], [-5.49, 0.7, 40.87], [-5.49, 3.56, 38.9], [-5.51, 0.72, 36.96], [-5.5, 3.6, 35.01], [-5.4, 0.73, 32.96], [-2.73, 0.69, 42.85], [-2.73, 3.56, 40.87], [-2.73, 0.7, 38.9], [-2.72, 3.58, 36.96], [-2.72, 0.72, 35.01], [-2.82, 3.59, 32.96], [-8.24, 0.69, 42.85], [-8.25, -2.17, 40.87], [-8.25, 0.7, 38.9], [-8.25, -2.21, 36.99], [-8.25, 0.58, 34.98], [-8.24, -2.33, 33.1]], "relaxed_positions_A": [[-4.96, 0.96, 7.55], [-6.62, 1.91, 9.2], [-4.96, 0.95, 10.85], [-6.62, 1.91, 14.14], [-4.96, 0.96, 15.79], [-6.62, 1.91, 17.45], [-4.96, 0.96, 20.7], [-6.62, 1.91, 22.36], [-4.96, 0.96, 24.02], [-6.6, 1.93, 27.24], [-4.97, 0.97, 28.93], [-6.68, 1.96, 30.59], [-1.65, 0.96, 7.55], [-3.31, 1.91, 9.2], [-1.65, 0.95, 10.85], [-3.31, 1.91, 14.14], [-1.66, 0.96, 15.79], [-3.31, 1.91, 17.45], [-1.66, 0.96, 20.7], [-3.31, 1.91, 22.36], [-1.66, 0.96, 24.02], [-3.33, 1.94, 27.27], [-1.65, 0.99, 28.88], [-3.29, 1.89, 30.63], [-3.31, 3.82, 7.55], [-4.96, -0.96, 9.2], [-3.31, 3.82, 10.85], [-4.96, -0.96, 14.14], [-3.31, 3.82, 15.79], [-4.96, -0.96, 17.45], [-3.31, 3.82, 20.7], [-4.96, -0.96, 22.36], [-3.31, 3.82, 24.02], [-4.94, -0.93, 27.27], [-3.3, 3.84, 28.93], [-4.97, -0.99, 30.63], [-6.62, -1.91, 7.55], [-8.27, -0.96, 9.2], [-6.62, -1.91, 10.85], [0.0, 1.91, 14.14], [-6.62, -1.91, 15.79], [0.0, 1.91, 17.45], [-6.62, -1.91, 20.7], [0.0, 1.91, 22.36], [-6.62, -1.91, 24.02], [-8.27, -0.94, 27.21], [-6.61, -1.88, 28.89], [0.0, 1.98, 30.55], [-8.27, 0.96, 7.55], [-1.65, 4.78, 9.2], [-8.27, 0.95, 10.85], [-1.66, 4.78, 14.14], [0.0, 3.82, 15.79], [-1.66, 4.78, 17.45], [0.0, 3.82, 20.7], [-1.66, 4.78, 22.36], [0.0, 3.82, 24.02], [-1.66, 4.8, 27.24], [-8.27, 0.97, 28.87], [-1.58, 4.83, 30.6], [-5.48, 3.5, 42.7], [-5.49, 0.64, 40.72], [-5.49, 3.51, 38.75], [-5.49, 0.67, 36.86], [-5.51, 3.55, 35.02], [-5.41, 0.7, 33.06], [-2.72, 0.64, 42.7], [-2.73, 3.51, 40.72], [-2.73, 0.64, 38.75], [-2.72, 3.53, 36.86], [-2.71, 0.68, 35.02], [-2.8, 3.56, 33.07], [-8.24, 0.64, 42.7], [-8.24, -2.23, 40.72], [-8.25, 0.64, 38.75], [-8.25, -2.26, 36.89], [-8.24, 0.53, 34.97], [-8.25, -2.35, 33.12]], "largest_force_eV_per_A": 0.021}, "run_times": ["structure search with the learned potential PET-MAD and D3 (78 atoms): 118 s on 16 vCPUs (AMD EPYC).", "r²SCAN+rVV10 potentials and edges of a bulk crystal in our DFT code (6 atoms): 5 s on 16 vCPUs (AMD EPYC).", "HSE06 band edges of a bulk crystal in our DFT code (6 atoms): 9 s on 16 vCPUs (AMD EPYC).", "r²SCAN+rVV10 relaxation of a slab in our DFT code, 4 runs (18 to 78 atoms): 36 to 304 s each on 16 vCPUs (AMD EPYC).", "r²SCAN+rVV10 single point of a slab in our DFT code, 3 runs (60 to 78 atoms): 79 to 217 s each on 16 vCPUs (AMD EPYC, Intel Xeon).", "r²SCAN+rVV10 relaxation of a slab in our DFT code (18 atoms): 46 s on 16 vCPUs (AMD EPYC).", "r²SCAN+rVV10 single point of a slab in our DFT code, 2 runs (18 atoms): 27 to 45 s each on 16 vCPUs (AMD EPYC)."]}